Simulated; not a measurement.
{"series": "Adsorption of the compounds MCl4 on α-cristobalite SiO₂(101) with 2.4 OSiMe₃ and 2.4 OH per nm², beyond DFT", "what_changes": "the central atom M", "about": "These values are gathered from the members' own records, and the series may have further members that aren't given here. A pair of members is compared in the methods that have both. The methods disagree on it if two put it in opposite orders, each by more than any stated margin, and it's otherwise too close to tell if one is within that margin. Signs are counted likewise. A percentage is null where the mean size is within the margin. Agreement between methods doesn't show that they're right.", "quantities": [{"quantity": "adsorption energy, in eV", "methods_and_checks": ["Plane-wave PAW DFT, with one adsorbate in a periodic slab's cell. A learned potential proposed the poses, r²SCAN+rVV10 relaxed the best, and the other functionals took its lowest structure, which they relaxed again on metals and left as it was elsewhere, so another form may be lower in them. Each value is for the lowest structure found in which the adsorbate stays whole, counted from the clean slab and the free adsorbate, and is negative for binding. A member that reacted in every start, or in effect in its lowest structure, is missing. Reactions weren't searched for and no barrier was calculated, so a member with no remark on a lower product may be only metastable too. Members can also differ in their cell, as each one's coverage shows, and unlike surfaces in their slab's thickness and in how fully they're ended. The methods beyond DFT are single points on r²SCAN+rVV10's structures. The RPA takes the whole slab and PBEsol's orbitals, and rSE adds renormalised single excitations. A CCSD(T)-corrected value is RPA+rSE's on the slab, or failing that r²SCAN+rVV10's, plus CCSD(T)'s difference from it on a capped cluster."], "members": [{"member": "SiCl4", "note": "0.6 per nm²; no bond to the surface; in r²SCAN+rVV10 its class is unchecked against measurements; its own record has a doubt; in CCSD(T) its class is unchecked against measurements", "CCSD(T)-corrected": -0.39, "RPA+rSE": -0.39, "RPA": -0.29, "r²SCAN+rVV10": -0.37, "rev-vdW-DF2": -0.34, "RPBE-D3": -0.36, "HSE06-D3": -0.46, "ωB97M-V": -0.44}, {"member": "ZrCl4", "note": "0.6 per nm²; Zr bonded to the surface's O at 2.31 Å, hydrogen-bonded, reaching below the outermost atoms; in r²SCAN+rVV10 its class is unchecked against measurements; its own record has a doubt; in CCSD(T) its class is unchecked against measurements", "CCSD(T)-corrected": -0.96, "RPA+rSE": -1.04, "RPA": -0.68, "r²SCAN+rVV10": -0.99, "rev-vdW-DF2": -0.76, "RPBE-D3": -0.6, "HSE06-D3": -1.11, "ωB97M-V": -1.15}, {"member": "HfCl4", "note": "0.6 per nm²; Hf bonded to the surface's O at 2.27 Å, hydrogen-bonded, reaching below the outermost atoms; in r²SCAN+rVV10 its class is unchecked against measurements; its own record has a doubt; in CCSD(T) its class is unchecked against measurements", "CCSD(T)-corrected": -0.96, "RPA+rSE": -1.03, "RPA": -0.68, "r²SCAN+rVV10": -0.98, "rev-vdW-DF2": -0.75, "RPBE-D3": -0.59, "HSE06-D3": -1.1, "ωB97M-V": -1.15}], "agreement": {"margin": 0.05, "all methods": {"on_each_member's_sign": {"agree": 3, "disagree": 0}, "on_each_pair's_order": {"agree": 2, "disagree": 0, "too_close_to_tell": 1}}, "RPA+rSE against CCSD(T)-corrected": {"on_each_member's_sign": {"agree": 3, "disagree": 0}, "on_each_pair's_order": {"agree": 2, "disagree": 0, "too_close_to_tell": 1}, "mean_difference": -0.05, "mean_absolute_difference_as_percent_of_the_mean_size": 6.5, "mean_absolute_difference_in_changes_between_members_as_percent_of_their_mean_size": 14.0}, "RPA against CCSD(T)-corrected": {"on_each_member's_sign": {"agree": 3, "disagree": 0}, "on_each_pair's_order": {"agree": 2, "disagree": 0, "too_close_to_tell": 1}, "mean_difference": 0.22, "mean_absolute_difference_as_percent_of_the_mean_size": 28.6, "mean_absolute_difference_in_changes_between_members_as_percent_of_their_mean_size": 31.6}, "r²SCAN+rVV10 against CCSD(T)-corrected": {"on_each_member's_sign": {"agree": 3, "disagree": 0}, "on_each_pair's_order": {"agree": 2, "disagree": 0, "too_close_to_tell": 1}, "mean_difference": -0.01, "mean_absolute_difference_as_percent_of_the_mean_size": 3.0, "mean_absolute_difference_in_changes_between_members_as_percent_of_their_mean_size": 8.8}, "rev-vdW-DF2 against CCSD(T)-corrected": {"on_each_member's_sign": {"agree": 3, "disagree": 0}, "on_each_pair's_order": {"agree": 2, "disagree": 0, "too_close_to_tell": 1}, "mean_difference": 0.153, "mean_absolute_difference_as_percent_of_the_mean_size": 19.9, "mean_absolute_difference_in_changes_between_members_as_percent_of_their_mean_size": 28.1}, "RPBE-D3 against CCSD(T)-corrected": {"on_each_member's_sign": {"agree": 3, "disagree": 0}, "on_each_pair's_order": {"agree": 2, "disagree": 0, "too_close_to_tell": 1}, "mean_difference": 0.253, "mean_absolute_difference_as_percent_of_the_mean_size": 32.9, "mean_absolute_difference_in_changes_between_members_as_percent_of_their_mean_size": 59.6}, "HSE06-D3 against CCSD(T)-corrected": {"on_each_member's_sign": {"agree": 3, "disagree": 0}, "on_each_pair's_order": {"agree": 2, "disagree": 0, "too_close_to_tell": 1}, "mean_difference": -0.12, "mean_absolute_difference_as_percent_of_the_mean_size": 15.6, "mean_absolute_difference_in_changes_between_members_as_percent_of_their_mean_size": 14.0}, "ωB97M-V against CCSD(T)-corrected": {"on_each_member's_sign": {"agree": 3, "disagree": 0}, "on_each_pair's_order": {"agree": 2, "disagree": 0, "too_close_to_tell": 1}, "mean_difference": -0.143, "mean_absolute_difference_as_percent_of_the_mean_size": 18.6, "mean_absolute_difference_in_changes_between_members_as_percent_of_their_mean_size": 24.6}}}]}